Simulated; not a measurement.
{"material": "Pm-3m LaSn₃(110) on P2₁/c As₂Se₃(010)", "family": "metals on semiconductors and insulators", "design": {"substrate": "As2Se3", "film": "LaSn3", "fit": 1}, "method": "One abrupt interface between two stoichiometric slabs in vacuum, at 0 K, with the film strained to the substrate. Indices are on the axes of each space group's standard setting. Each crystal was relaxed beforehand in r²SCAN+rVV10 in VASP. The learned potential PET-MAD ranked its faces and endings, and with D3 chose the arrangement, and but for magnetic metals and some other magnets set the film's thinning and inner displacements and each slab's far face, which DFT holds as they are. r²SCAN+rVV10 in our DFT code (PAW, 480 eV, dipole correction) relaxed up to 6 Å on each side of the interface, and the same atoms of each slab alone, for up to three pairs of endings. The values are those of the pair with the highest work of separation less the cost of its two cuts, which is the potential's less what the bare slabs gain in DFT. Band edges are those of the unstrained bulk crystals in HSE06, plus any spin–orbit shift from r²SCAN in VASP, lined up by the atoms' potentials in each slab's middle, and followed to the interface along any field there.", "check_against_measurements": {"summary": "The barriers were compared with published measurements on 249 pairs, whatever face was measured and with a pair's two barriers related by its measured gap, and were 0.45 eV off for electrons and 0.53 for holes (root mean square), with the largest misses on wide gaps. Their differences between two substrates under one metal beat predicting none, though for electrons only narrowly without the gaps of over 5 eV, but those between two metals on one substrate didn't: they were 0.44 eV off against 0.38, though 70% of those measured at 0.2 eV or more had the right sign. The works were compared with those of 62 pairs, mostly from liquid drops on ceramics or glass and then raised by 28% (the median by which the solid metals' calculated surface energies exceed their liquids' measured surface tensions), and were 0.76 J/m² too high on average, most of all on nitrides, SiC and diamond, and their differences were worse than predicting none (1.04 against 0.54 J/m²). The dipole is unchecked. Where two metals' barriers were calculated to differ by 0.65 eV or more, the measured difference was typically a third of that, so a ranking of metals is the calculation's, and may not hold in real contacts. The 25 electron barriers that were calculated at 0.6 eV or less, with 1.5 eV or more for holes, were 0.5 eV too low on average. About a fifth of the library was added after this comparison: most of its magnets, ordered alloys and semimetals, every crystal of over 24 atoms, and those with Pr, Nd or a noble gas. Eleven electron barriers with those metals, seven of them Cr's, were then 0.77 eV off, or 0.43 without Cr on BN, which was 2.2 eV too low. Three more were stopped unfinished.", "properties": {"electron barrier": {"bar": "missed, with an error in a change of substrate of 0.63 eV, against a bar of 0.40 and 1.31 for predicting no change", "least_change_taken_as_resolved": "0.65 eV"}, "hole barrier": {"bar": "missed, with an error in a change of substrate of 0.80 eV, against a bar of 0.40 and 1.71 for predicting no change", "least_change_taken_as_resolved": "0.8 eV"}}, "failed": {"a barrier's change between two metals on one substrate": "an error of 0.44 eV, against a bar of 0.40 and 0.38 for predicting no change", "work of separation": "an error in a change of 1.04 J/m², against a bar of 0.45 and 0.54 for predicting no change"}}, "known_limit": "Against measurements of liquid metals on crystals with a gap, this method's works of separation did worse than predicting no change. They are those of ideal, clean faces, and can be many times the measured ones, above all on diamond, SiC and nitrides.", "warnings": ["Nothing tests how far the two crystals would react in time, or whether this interface could be grown. Other faces, endings or oxygen contents can give very different values."], "caution": "Some of these results are doubtful; see the notes after them.", "substrate": {"formula": "As2Se3", "space_group": "P2_1/c", "lattice_lengths_A": [4.306, 9.982, 12.828], "face": "(010)", "cells_in_the_ending": 1, "outer_planes_before_relaxing": "Se₂, As₂Se at 1.0 Å, As₂Se at 2.2 Å, Se₂ at 3.0 Å", "on_the_relaxed_bare_face": "each element's outermost atom lies at a depth of 0.0 Å for Se and 0.8 Å for As", "hse06_gap_eV": 1.96, "r2scan_rvv10_gap_without_spin_orbit_coupling_eV": 1.47, "spin_orbit_coupling_included": true, "bare_ionisation_energy_eV": 5.66, "bare_electron_affinity_eV": 3.69}, "film": {"formula": "LaSn3", "space_group": "Pm-3m", "lattice_lengths_A": [4.781, 4.781, 4.781], "face": "(110)", "cells_in_the_ending": 1, "outer_planes_before_relaxing": "LaSn, Sn₂ at 1.7 Å", "on_the_relaxed_bare_face": "each element's outermost atom lies at a depth of 0.0 Å for Sn and 0.3 Å for La", "note": "The lattice lengths are the unstrained crystal's, and the bare levels the strained film's.", "bare_work_function_eV": 3.33}, "fit": "3 cells of LaSn₃(110) on 2 of As₂Se₃(010), with [1-11] along [100], in 104.4 Å² and 148 atoms; the film is strained by +4.3% and +3.2% in the plane and −2.2% along its normal", "values": {"electron_barrier_eV": 0.99, "hole_barrier_eV": 0.98, "work_of_separation_J_per_m2": 0.88, "shortest_distance_across_A": 2.81, "interface_dipole_eV": -1.35}, "standard_errors": {}, "definitions": {"electron_barrier_eV": "The substrate's conduction edge less the Fermi level.", "hole_barrier_eV": "The Fermi level less the substrate's valence edge.", "work_of_separation_J_per_m2": "The energy to part the interface into two relaxed slabs, with the film still strained.", "shortest_distance_across_A": "The shortest distance between an atom of the substrate and one of the film.", "interface_dipole_eV": "How far joining raises the film's levels against the substrate's, from where a common vacuum level puts them."}, "search": ["the learned potential PET-MAD, with D3's dispersion, relaxed 32 placings of 3 pairs of endings, and has a work of separation of 0.92 J/m² for this one", "As₂Se₃ ends, before relaxing and in one cell of its face, in Se₂, As₂Se at 1.0 Å, As₂Se at 2.2 Å, Se₂ at 3.0 Å", "LaSn₃ ends, before relaxing and in one cell of its face, in LaSn, Sn₂ at 1.7 Å"], "other_endings": ["in the same DFT with LaSn₃ ending in Sn, LaSn at 1.7 Å (the cut goes through a plane of Sn₂, and leaves it partly filled, with Sn), which ranks 0.45 J/m² behind: electron barrier 0.97 eV, hole barrier 1.00 eV, dipole −0.72 eV and work of separation 0.48 J/m², with a bare work function of 3.94 eV for LaSn₃ and Sn–Se nearest across (its joined cell's furthest atom, of Sn, moved 2.12 Å; less sure, for a rearranged joined cell, a rearranged bare slab and the start of a reaction or of mixing)", "in the same DFT with LaSn₃ ending in Sn₂, LaSn at 1.7 Å, which ranks 0.49 J/m² behind: electron barrier 0.68 eV, hole barrier 1.28 eV, dipole −0.15 eV and work of separation 0.39 J/m², with a bare work function of 4.22 eV for LaSn₃ and Sn–Se nearest across (its joined cell's furthest atom, of Sn, moved 0.56 Å)"], "bonding": "shortest distance across 2.81 Å (Sn–Se, the film's atom first); contacts within 1.17 times their covalent radii and 0.7 Å of both atoms' shortest: Sn–Se 1.9 per nm² at 2.81–3.01 Å, Sn–As 1.9 per nm² at 2.86–2.94 Å, La–Se 7.7 per nm² at 2.88–3.29 Å, La–As 3.8 per nm² at 3.10–3.72 Å", "structure": {"cell_A": [[8.613, 0.0, 0.0], [-0.109, 12.122, 0.0], [0.0, 0.0, 50.4]], "symbols": "Se Se As As Se Se As As Se Se Se Se As As Se Se As As Se Se Se Se As As Se Se As As Se Se Se Se As As Se Se As As Se Se Se Se As As Se Se As As Se Se Se Se As As Se Se As As Se Se Se Se As As Se Se As As Se Se Se Se As As Se Se As As Se Se Se Se As As Se Se As As Se Se Se Se As As Se Se As As Se Se Sn Sn La Sn Sn Sn La Sn Sn Sn La Sn Sn Sn La Sn Sn Sn La Sn Sn Sn La Sn Sn Sn La Sn Sn Sn La Sn Sn Sn La Sn Sn Sn La Sn Sn Sn La Sn Sn Sn La Sn", "substrate_atoms": 100, "positions_from_the_learned_potential_A": [[2.31, 10.37, 7.13], [2.38, 4.96, 7.28], [3.85, 12.05, 7.98], [3.94, 3.3, 8.12], [0.33, 7.64, 8.18], [2.53, 1.57, 9.12], [1.75, 9.35, 9.21], [1.75, 6.02, 9.33], [0.17, 11.0, 10.04], [0.22, 4.33, 10.21], [4.12, 7.92, 12.11], [4.18, 1.18, 12.4], [2.62, 6.2, 12.96], [2.61, 2.86, 13.18], [1.81, 10.65, 13.23], [4.01, 4.59, 14.19], [0.4, 8.92, 14.23], [0.52, 0.13, 14.45], [1.97, 7.25, 15.01], [2.02, 1.86, 15.3], [2.17, 10.26, 17.1], [2.23, 4.88, 17.39], [3.68, 11.99, 17.95], [3.8, 3.2, 18.17], [0.18, 7.53, 18.22], [2.39, 1.47, 19.18], [1.59, 9.26, 19.22], [1.58, 5.93, 19.44], [0.02, 10.94, 20.0], [0.07, 4.2, 20.29], [4.12, 7.92, 22.1], [4.18, 1.18, 22.38], [2.62, 6.2, 22.94], [2.61, 2.86, 23.16], [1.81, 10.65, 23.21], [4.01, 4.59, 24.17], [0.4, 8.92, 24.21], [0.52, 0.13, 24.43], [1.97, 7.25, 25.0], [2.02, 1.86, 25.28], [2.57, 10.11, 27.09], [2.71, 4.88, 27.53], [3.92, 11.98, 27.54], [4.05, 3.12, 28.42], [0.74, 7.62, 28.73], [2.42, 1.32, 28.69], [2.36, 9.27, 29.47], [2.04, 5.8, 29.7], [0.65, 10.84, 30.33], [0.15, 4.28, 30.44], [6.62, 10.37, 7.13], [6.69, 4.96, 7.28], [8.16, 12.05, 7.98], [8.25, 3.3, 8.12], [4.64, 7.64, 8.18], [6.84, 1.57, 9.12], [6.05, 9.35, 9.21], [6.05, 6.02, 9.33], [4.48, 11.0, 10.04], [4.52, 4.33, 10.21], [8.43, 7.92, 12.11], [8.48, 1.18, 12.4], [6.92, 6.2, 12.96], [6.91, 2.86, 13.18], [6.11, 10.65, 13.23], [8.32, 4.59, 14.19], [4.71, 8.92, 14.23], [4.82, 0.13, 14.45], [6.28, 7.25, 15.01], [6.33, 1.86, 15.3], [6.48, 10.26, 17.1], [6.53, 4.88, 17.39], [7.99, 11.99, 17.95], [8.1, 3.2, 18.17], [4.49, 7.53, 18.22], [6.7, 1.47, 19.18], [5.9, 9.26, 19.22], [5.89, 5.93, 19.44], [4.33, 10.94, 20.0], [4.38, 4.2, 20.29], [8.43, 7.92, 22.1], [8.48, 1.18, 22.38], [6.92, 6.2, 22.94], [6.91, 2.86, 23.16], [6.11, 10.65, 23.21], [8.32, 4.59, 24.17], [4.71, 8.92, 24.21], [4.82, 0.13, 24.43], [6.28, 7.25, 25.0], [6.33, 1.86, 25.28], [6.84, 10.3, 27.17], [6.76, 5.14, 27.71], [8.34, 11.92, 27.91], [8.34, 3.4, 28.14], [4.7, 7.65, 28.52], [7.09, 1.5, 29.04], [6.13, 9.32, 29.43], [6.21, 6.27, 29.83], [4.72, 11.33, 29.83], [3.67, 3.37, 30.83], [2.63, 9.56, 43.26], [6.02, 7.21, 43.27], [2.91, 6.37, 41.86], [0.01, 8.38, 41.96], [5.71, 7.42, 40.17], [2.94, 9.35, 40.16], [0.01, 8.38, 38.58], [2.9, 6.36, 38.58], [2.88, 9.39, 36.92], [5.77, 7.37, 36.92], [2.94, 6.35, 35.38], [8.52, 8.2, 35.23], [5.84, 7.16, 33.81], [2.47, 9.6, 33.81], [8.19, 8.26, 31.66], [3.07, 7.25, 32.1], [5.57, 1.48, 43.26], [0.24, 11.25, 43.27], [5.74, 10.41, 41.86], [2.96, 0.3, 41.96], [-0.07, 11.46, 40.17], [5.89, 1.27, 40.16], [2.96, 0.3, 38.58], [5.74, 10.4, 38.58], [5.82, 1.31, 36.92], [-0.01, 11.41, 36.92], [5.74, 10.4, 35.38], [2.94, 0.4, 35.26], [8.5, 11.33, 33.72], [5.81, 1.23, 33.67], [2.87, 0.53, 31.84], [5.1, 9.6, 32.3], [8.41, 5.52, 43.26], [3.19, 3.16, 43.27], [0.07, 2.33, 41.86], [5.79, 4.34, 41.96], [2.87, 3.38, 40.17], [0.11, 5.31, 40.16], [5.79, 4.34, 38.58], [0.07, 2.32, 38.58], [0.04, 5.35, 36.92], [2.93, 3.33, 36.92], [0.04, 2.37, 35.4], [5.76, 4.19, 35.35], [2.9, 3.38, 33.8], [0.28, 5.37, 33.64], [6.07, 4.28, 32.15], [8.47, 1.89, 32.1]], "relaxed_positions_A": [[2.31, 10.37, 7.13], [2.38, 4.96, 7.28], [3.85, 12.05, 7.98], [3.94, 3.3, 8.12], [0.33, 7.64, 8.18], [2.53, 1.57, 9.12], [1.75, 9.35, 9.21], [1.75, 6.02, 9.33], [0.17, 11.0, 10.04], [0.22, 4.33, 10.21], [4.12, 7.92, 12.11], [4.18, 1.18, 12.4], [2.62, 6.2, 12.96], [2.61, 2.86, 13.18], [1.81, 10.65, 13.23], [4.01, 4.59, 14.19], [0.4, 8.92, 14.23], [0.52, 0.13, 14.45], [1.97, 7.25, 15.01], [2.02, 1.86, 15.3], [2.17, 10.26, 17.1], [2.23, 4.88, 17.39], [3.68, 11.99, 17.95], [3.8, 3.2, 18.17], [0.18, 7.53, 18.22], [2.39, 1.47, 19.18], [1.59, 9.26, 19.22], [1.58, 5.93, 19.44], [0.02, 10.94, 20.0], [0.07, 4.2, 20.29], [4.12, 7.92, 22.1], [4.18, 1.18, 22.38], [2.62, 6.2, 22.94], [2.61, 2.86, 23.16], [1.81, 10.65, 23.21], [4.01, 4.59, 24.17], [0.4, 8.92, 24.21], [0.52, 0.13, 24.43], [1.97, 7.25, 25.0], [2.02, 1.86, 25.28], [2.37, 9.94, 27.1], [2.44, 4.71, 27.52], [3.81, 11.77, 27.58], [3.75, 2.93, 28.44], [0.45, 7.46, 28.83], [2.19, 1.06, 28.64], [2.05, 9.17, 29.46], [1.82, 5.65, 29.71], [0.33, 10.64, 30.39], [-0.27, 4.17, 30.72], [6.62, 10.37, 7.13], [6.69, 4.96, 7.28], [8.16, 12.05, 7.98], [8.25, 3.3, 8.12], [4.64, 7.64, 8.18], [6.84, 1.57, 9.12], [6.05, 9.35, 9.21], [6.05, 6.02, 9.33], [4.48, 11.0, 10.04], [4.52, 4.33, 10.21], [8.43, 7.92, 12.11], [8.48, 1.18, 12.4], [6.92, 6.2, 12.96], [6.91, 2.86, 13.18], [6.11, 10.65, 13.23], [8.32, 4.59, 14.19], [4.71, 8.92, 14.23], [4.82, 0.13, 14.45], [6.28, 7.25, 15.01], [6.33, 1.86, 15.3], [6.48, 10.26, 17.1], [6.53, 4.88, 17.39], [7.99, 11.99, 17.95], [8.1, 3.2, 18.17], [4.49, 7.53, 18.22], [6.7, 1.47, 19.18], [5.9, 9.26, 19.22], [5.89, 5.93, 19.44], [4.33, 10.94, 20.0], [4.38, 4.2, 20.29], [8.43, 7.92, 22.1], [8.48, 1.18, 22.38], [6.92, 6.2, 22.94], [6.91, 2.86, 23.16], [6.11, 10.65, 23.21], [8.32, 4.59, 24.17], [4.71, 8.92, 24.21], [4.82, 0.13, 24.43], [6.28, 7.25, 25.0], [6.33, 1.86, 25.28], [6.47, 10.26, 27.1], [6.57, 4.96, 27.75], [7.91, 11.88, 27.74], [8.11, 3.25, 28.34], [4.41, 7.41, 28.59], [6.77, 1.35, 29.18], [5.85, 9.01, 29.61], [5.96, 6.03, 29.87], [4.47, 11.1, 29.9], [3.15, 3.16, 30.85], [2.26, 9.2, 43.31], [5.65, 6.85, 43.33], [2.54, 6.01, 41.92], [-0.36, 8.03, 42.02], [5.34, 7.06, 40.23], [2.58, 9.0, 40.22], [-0.35, 8.03, 38.63], [2.54, 6.01, 38.63], [2.51, 9.04, 36.98], [5.4, 7.02, 36.98], [2.55, 6.03, 35.41], [8.22, 8.01, 35.34], [5.59, 6.87, 33.9], [2.18, 9.22, 33.86], [8.06, 7.97, 31.83], [2.96, 6.86, 32.13], [5.2, 1.12, 43.31], [-0.13, 10.89, 43.33], [5.37, 10.05, 41.92], [2.59, -0.05, 42.02], [-0.44, 11.1, 40.23], [5.52, 0.92, 40.22], [2.59, -0.05, 38.63], [5.37, 10.05, 38.63], [5.45, 0.96, 36.98], [-0.38, 11.06, 36.98], [5.35, 10.1, 35.37], [2.54, 0.01, 35.28], [8.22, 11.0, 33.74], [5.43, 0.97, 33.69], [2.53, 0.29, 31.82], [4.8, 9.25, 32.25], [8.04, 5.16, 43.31], [2.82, 2.81, 43.33], [-0.3, 1.97, 41.92], [5.42, 3.99, 42.02], [2.5, 3.02, 40.23], [-0.26, 4.96, 40.22], [5.42, 3.99, 38.63], [-0.3, 1.97, 38.63], [-0.33, 5.0, 36.98], [2.56, 2.98, 36.98], [-0.32, 1.94, 35.42], [5.4, 3.83, 35.4], [2.51, 3.05, 33.86], [-0.15, 4.93, 33.76], [5.54, 4.03, 32.2], [8.02, 1.67, 31.95]], "largest_force_eV_per_A": 0.062}, "notes_on_the_results": {"warnings": ["The joined cell has rearranged, moving an atom of Se in As₂Se₃ by 1.7 Å, and another search could end elsewhere."]}, "run_times": ["structure search with the learned potential PET-MAD and D3 (148 atoms): 266 s on 16 vCPUs (Intel Xeon).", "r²SCAN+rVV10 potentials and edges of a bulk crystal in our DFT code (20 atoms): 7 s on 16 vCPUs (AMD EPYC).", "HSE06 band edges of a bulk crystal in our DFT code (20 atoms): 35 s on 16 vCPUs (AMD EPYC).", "r²SCAN+rVV10 relaxation of a slab in our DFT code, 7 runs (48 to 148 atoms): 51 to 1,873 s each on 16 vCPUs (AMD EPYC, Intel Xeon).", "r²SCAN+rVV10 single point of a slab in our DFT code, 3 runs (148 atoms): 290 to 365 s each on 60 vCPUs (AMD EPYC, Intel Xeon).", "r²SCAN+rVV10 single point of a slab in our DFT code, 4 runs (48 to 100 atoms): 81 to 205 s each on 16 vCPUs (AMD EPYC, Intel Xeon)."]}